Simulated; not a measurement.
{"material": "Fm-3m Ni(100) on I-42m Cu₂HgGeS₄(001)", "family": "metals on semiconductors and insulators", "design": {"substrate": "Cu2HgGeS4", "film": "Ni", "fit": 1}, "method": "One abrupt interface between two stoichiometric slabs in vacuum, at 0 K, with the film strained to the substrate. Indices are on the axes of each space group's standard setting. Each crystal was relaxed beforehand in r²SCAN+rVV10 in VASP. The learned potential PET-MAD ranked its faces and endings, and with D3 chose the arrangement, and but for magnetic metals and some other magnets set the film's thinning and inner displacements and each slab's far face, which DFT holds as they are. r²SCAN+rVV10 in our DFT code (PAW, 480 eV, dipole correction) relaxed up to 6 Å on each side of the interface, and the same atoms of each slab alone, for up to three pairs of endings. The values are those of the pair with the highest work of separation less the cost of its two cuts, which is the potential's less what the bare slabs gain in DFT. Band edges are those of the unstrained bulk crystals in HSE06, plus any spin–orbit shift from r²SCAN in VASP, lined up by the atoms' potentials in each slab's middle, and followed to the interface along any field there.", "check_against_measurements": {"summary": "The barriers were compared with published measurements on 249 pairs, whatever face was measured and with a pair's two barriers related by its measured gap, and were 0.45 eV off for electrons and 0.53 for holes (root mean square), with the largest misses on wide gaps. Their differences between two substrates under one metal beat predicting none, though for electrons only narrowly without the gaps of over 5 eV, but those between two metals on one substrate didn't: they were 0.44 eV off against 0.38, though 70% of those measured at 0.2 eV or more had the right sign. The works were compared with those of 62 pairs, mostly from liquid drops on ceramics or glass and then raised by 28% (the median by which the solid metals' calculated surface energies exceed their liquids' measured surface tensions), and were 0.76 J/m² too high on average, most of all on nitrides, SiC and diamond, and their differences were worse than predicting none (1.04 against 0.54 J/m²). The dipole is unchecked. Where two metals' barriers were calculated to differ by 0.65 eV or more, the measured difference was typically a third of that, so a ranking of metals is the calculation's, and may not hold in real contacts. The 25 electron barriers that were calculated at 0.6 eV or less, with 1.5 eV or more for holes, were 0.5 eV too low on average. About a fifth of the library was added after this comparison: most of its magnets, ordered alloys and semimetals, every crystal of over 24 atoms, and those with Pr, Nd or a noble gas. Eleven electron barriers with those metals, seven of them Cr's, were then 0.77 eV off, or 0.43 without Cr on BN, which was 2.2 eV too low. Three more were stopped unfinished.", "properties": {"electron barrier": {"bar": "missed, with an error in a change of substrate of 0.63 eV, against a bar of 0.40 and 1.31 for predicting no change", "least_change_taken_as_resolved": "0.65 eV"}, "hole barrier": {"bar": "missed, with an error in a change of substrate of 0.80 eV, against a bar of 0.40 and 1.71 for predicting no change", "least_change_taken_as_resolved": "0.8 eV"}}, "failed": {"a barrier's change between two metals on one substrate": "an error of 0.44 eV, against a bar of 0.40 and 0.38 for predicting no change", "work of separation": "an error in a change of 1.04 J/m², against a bar of 0.45 and 0.54 for predicting no change"}}, "warnings": ["Spin–orbit coupling may close or invert Cu₂HgGeS₄'s gap, which these edges don't allow for, so they may be out by a few tenths of an eV.", "Nothing tests how far the two crystals would react in time, or whether this interface could be grown. Other faces, endings or oxygen contents can give very different values."], "caution": "Some of these results are doubtful; see the notes after them.", "substrate": {"formula": "Cu2HgGeS4", "space_group": "I-42m", "lattice_lengths_A": [5.491, 5.491, 10.44], "face": "(001)", "cells_in_the_ending": 1, "outer_planes_before_relaxing": "Cu, S₂ at 1.2 Å, HgGe at 2.6 Å (the cut goes through a plane of Cu₂, and leaves it partly filled, with Cu)", "on_the_relaxed_bare_face": "each element's outermost atom lies at a depth of 0.0 Å for Cu, 0.1 Å for S, 1.5 Å for Hg and 1.6 Å for Ge", "hse06_gap_eV": 1.08, "r2scan_rvv10_gap_without_spin_orbit_coupling_eV": 0.31, "spin_orbit_coupling_included": true, "bare_ionisation_energy_eV": 5.49, "bare_electron_affinity_eV": 4.41}, "film": {"formula": "Ni", "space_group": "Fm-3m", "lattice_lengths_A": [3.469, 3.469, 3.469], "face": "(100)", "cells_in_the_ending": 1, "outer_planes_before_relaxing": "Ni, Ni at 1.7 Å", "note": "The lattice lengths are the unstrained crystal's, and the bare levels the strained film's.", "bare_work_function_eV": 5.05}, "fit": "5 cells of Ni(100) on 1 of Cu₂HgGeS₄(001), with [031] along [100], in 30.2 Å² and 75 atoms; the film is strained by +0.1% and +0.1% in the plane and −0.1% along its normal", "values": {"electron_barrier_eV": 0.42, "hole_barrier_eV": 0.66, "work_of_separation_J_per_m2": 2.47, "shortest_distance_across_A": 2.16, "interface_dipole_eV": 0.22}, "standard_errors": {}, "definitions": {"electron_barrier_eV": "The substrate's conduction edge less the Fermi level.", "hole_barrier_eV": "The Fermi level less the substrate's valence edge.", "work_of_separation_J_per_m2": "The energy to part the interface into two relaxed slabs, with the film still strained.", "shortest_distance_across_A": "The shortest distance between an atom of the substrate and one of the film.", "interface_dipole_eV": "How far joining raises the film's levels against the substrate's, from where a common vacuum level puts them."}, "search": ["the learned potential PET-MAD, with D3's dispersion, relaxed 32 placings, and has a work of separation of 2.79 J/m² for this one", "Cu₂HgGeS₄ ends, before relaxing and in one cell of its face, in Cu, S₂ at 1.2 Å, HgGe at 2.6 Å (the cut goes through a plane of Cu₂, and leaves it partly filled, with Cu)", "in the search, ferromagnetic Ni kept its bulk's structure throughout"], "other_endings": [], "bonding": "shortest distance across 2.16 Å (Ni–S, the film's atom first); contacts within 1.17 times their covalent radii and 0.7 Å of both atoms' shortest: Ni–S 19.9 per nm² at 2.16–2.30 Å, Ni–Cu 13.3 per nm² at 2.45–2.56 Å", "structure": {"cell_A": [[5.491, 0.0, 0.0], [0.0, 5.491, 0.0], [0.0, 0.0, 50.4]], "symbols": "Cu S S Hg Ge S S Cu Cu S S Hg Ge S S Cu Cu S S Hg Ge S S Cu Cu S S Hg Ge S S Cu Cu S S Hg Ge S S Cu Ni Ni Ni Ni Ni Ni Ni Ni Ni Ni Ni Ni Ni Ni Ni Ni Ni Ni Ni Ni Ni Ni Ni Ni Ni Ni Ni Ni Ni Ni Ni Ni Ni Ni Ni", "substrate_atoms": 40, "positions_from_the_learned_potential_A": [[0.0, 2.76, 7.16], [3.84, 1.44, 7.29], [1.67, 4.07, 7.29], [5.49, 5.49, 8.63], [2.75, 2.75, 8.76], [1.49, 1.5, 10.15], [4.0, 3.99, 10.15], [2.75, 5.49, 11.33], [0.0, 2.74, 11.34], [1.24, 4.26, 12.53], [4.26, 1.24, 12.53], [2.75, 2.75, 13.94], [0.0, 0.0, 13.94], [4.26, 4.26, 15.36], [1.24, 1.24, 15.36], [0.0, 2.75, 16.55], [2.75, 0.0, 16.55], [3.98, 1.51, 17.75], [1.51, 3.98, 17.75], [0.0, 0.0, 19.16], [2.75, 2.75, 19.16], [1.51, 1.51, 20.58], [3.98, 3.98, 20.58], [2.75, 0.0, 21.77], [0.0, 2.75, 21.77], [1.24, 4.26, 22.97], [4.26, 1.24, 22.97], [2.75, 2.75, 24.38], [0.0, 0.0, 24.38], [4.26, 4.26, 25.8], [1.24, 1.24, 25.8], [5.47, 2.72, 27.03], [2.73, 5.48, 26.96], [3.9, 1.51, 28.16], [1.57, 3.96, 28.16], [0.01, 5.46, 29.4], [2.94, 2.94, 29.74], [1.09, 2.04, 31.0], [3.6, 0.32, 31.57], [4.74, 3.57, 31.07], [1.93, 0.9, 43.24], [1.38, 4.74, 41.5], [1.93, 0.9, 39.77], [1.38, 4.74, 38.04], [1.93, 0.9, 36.31], [1.38, 4.74, 34.58], [1.93, 0.9, 32.84], [3.03, 4.19, 43.24], [2.48, 2.54, 41.5], [3.03, 4.19, 39.77], [2.48, 2.54, 38.04], [3.03, 4.19, 36.31], [2.48, 2.54, 34.58], [3.03, 4.19, 32.84], [5.22, 5.29, 43.24], [4.68, 3.64, 41.5], [5.22, 5.29, 39.77], [4.68, 3.64, 38.04], [5.22, 5.29, 36.31], [4.68, 3.64, 34.58], [5.22, 5.29, 32.84], [0.83, 3.09, 43.24], [0.28, 1.44, 41.5], [0.83, 3.09, 39.77], [0.28, 1.44, 38.04], [0.83, 3.09, 36.31], [0.28, 1.44, 34.58], [0.83, 3.09, 32.84], [4.13, 1.99, 43.24], [3.58, 0.35, 41.5], [4.13, 1.99, 39.77], [3.58, 0.35, 38.04], [4.13, 1.99, 36.31], [3.58, 0.35, 34.58], [4.13, 1.99, 32.84]], "relaxed_positions_A": [[0.0, 2.76, 7.16], [3.84, 1.44, 7.29], [1.67, 4.07, 7.29], [5.49, 5.49, 8.63], [2.75, 2.75, 8.76], [1.49, 1.5, 10.15], [4.0, 3.99, 10.15], [2.75, 5.49, 11.33], [0.0, 2.74, 11.34], [1.24, 4.26, 12.53], [4.26, 1.24, 12.53], [2.75, 2.75, 13.94], [0.0, 0.0, 13.94], [4.26, 4.26, 15.36], [1.24, 1.24, 15.36], [0.0, 2.75, 16.55], [2.75, 0.0, 16.55], [3.98, 1.51, 17.75], [1.51, 3.98, 17.75], [0.0, 0.0, 19.16], [2.75, 2.75, 19.16], [1.51, 1.51, 20.58], [3.98, 3.98, 20.58], [2.75, 0.0, 21.77], [0.0, 2.75, 21.77], [1.24, 4.26, 22.97], [4.26, 1.24, 22.97], [2.75, 2.75, 24.38], [0.0, 0.0, 24.38], [4.26, 4.26, 25.8], [1.24, 1.24, 25.8], [5.47, 2.72, 27.03], [2.72, 5.46, 26.95], [3.88, 1.51, 28.13], [1.56, 3.96, 28.16], [0.02, 5.51, 29.36], [2.95, 2.95, 29.71], [1.07, 2.09, 30.95], [3.64, 0.29, 31.58], [4.74, 3.6, 31.09], [1.93, 0.89, 43.25], [1.38, 4.74, 41.52], [1.93, 0.89, 39.79], [1.38, 4.74, 38.05], [1.93, 0.89, 36.33], [1.38, 4.74, 34.6], [1.88, 0.9, 32.75], [3.03, 4.19, 43.25], [2.48, 2.54, 41.52], [3.03, 4.19, 39.79], [2.48, 2.54, 38.05], [3.03, 4.19, 36.33], [2.48, 2.55, 34.6], [3.02, 4.16, 32.9], [5.23, 5.28, 43.25], [4.68, 3.64, 41.52], [5.23, 5.28, 39.79], [4.68, 3.64, 38.05], [5.23, 5.29, 36.32], [4.68, 3.62, 34.61], [5.27, 5.26, 32.9], [0.83, 3.09, 43.25], [0.28, 1.44, 41.52], [0.83, 3.09, 39.79], [0.28, 1.44, 38.05], [0.83, 3.08, 36.32], [0.3, 1.43, 34.6], [0.85, 3.12, 32.88], [4.13, 1.99, 43.25], [3.58, 0.34, 41.52], [4.13, 1.99, 39.79], [3.58, 0.34, 38.05], [4.12, 1.99, 36.32], [3.56, 0.35, 34.62], [4.14, 1.98, 32.9]], "largest_force_eV_per_A": 0.033}, "notes_on_the_results": {"known_limit": "Against measurements of liquid metals on crystals with a gap, this method's works of separation did worse than predicting no change. They are those of ideal, clean faces, and can be many times the measured ones, above all on diamond, SiC and nitrides. Our DFT code often warns that a k-mesh, which is shifted off Γ, lacks the crystal's symmetry. For 107 bulk crystals with that warning, the HSE06 gaps were within 0.1 eV of VASP's. Its effect on the slabs is untested. ", "warnings": ["Cu₂HgGeS₄'s bare levels, and so the dipole, are those of its partly filled plane, and may be far from a real surface's. So may the line-up, where the crystals hardly bond.", "The joined cell has rearranged, moving an atom of S in Cu₂HgGeS₄ by 1.9 Å, and another search could end elsewhere.", "The crystals have begun to react or mix, and the values include that. These atoms have lost at least half of their shortest bonds to their own crystal, and are bonded to the other: 1 S of Cu₂HgGeS₄ (from Hg to Ni)."]}, "run_times": ["structure search with the learned potential PET-MAD and D3 (75 atoms): 181 s on 16 vCPUs (AMD EPYC).", "r²SCAN+rVV10 potentials and edges of a bulk crystal in our DFT code (8 atoms): 6 s on 16 vCPUs (AMD EPYC).", "HSE06 band edges of a bulk crystal in our DFT code (8 atoms): 14 s on 16 vCPUs (AMD EPYC).", "r²SCAN+rVV10 relaxation of a slab in our DFT code, 3 runs (35 to 75 atoms): 101 to 703 s each on 16 vCPUs (AMD EPYC, Intel Xeon).", "r²SCAN+rVV10 single point of a slab in our DFT code, 3 runs (35 to 75 atoms): 14 to 450 s each on 16 vCPUs (AMD EPYC)."]}